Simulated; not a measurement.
{"property": "local vibrational modes of a defect", "host": "α-Al₂O₃", "formula": "Al2O3", "defect": "C on a site of O paired with Zn on a site of Al", "symbol": "C_O–Zn_Al", "charge": "+1", "space_group_of_the_host": "R-3c", "series": ["Local modes of C on a site of O paired with another defect, in α-Al₂O₃", "Local modes of C_O–Zn_Al in α-Al₂O₃, by charge", "Local modes of C_O–Zn_Al(+1) across hosts"], "method": "Every value is calculated by DFT, and not measured, in the plane-wave PAW program VASP 6.6.1, and is in the meta-GGA r²SCAN unless it's under another method's name. The cell has 80 sites, on the lattice of r²SCAN in our DFT code, with one mean-value k-point, a cutoff of 500 eV and the PAW files Al, C_GW_new, O_GW_new and Zn_GW. Its charge has a uniform background, and its forces no correction for that. Each run began with a rough one in PBEsol, from neutral atoms, whose mismatch in charge can set off a BRMIX warning there. The form and spin that it starts from were the lowest at this charge in HSE06, in a search of many sites, shapes and spins in our DFT code, on an earlier build, in which this charge is stable for some Fermi levels. That leaves out states whose carrier spreads into the host's bands. Such a search misses a lower form in about 4% of cases. r²SCAN relaxed that start, and moved the light atom (C#1) by ±0.02 Å along three axes. The other force constants began as the perfect supercell's in r²SCAN, with guessed springs for new bonds. Those that a local mode needs were then calculated, by further moves along it, until at least 95% of it lay along calculated moves. That analysis is by our own code. To compare methods, the screened hybrid HSE06 and the GGAs PBEsol and RPBE were each set to relax the defect in that cell, and to move it there along the highest of those modes, up to three (only the highest of a degenerate set), allowing for a small change in their shape. All keep that one lattice. Each method's own would change its values. There is no dispersion term, spin–orbit coupling, temperature or zero-point expansion of the lattice.", "lab_check": "For modes of heavier atoms, r²SCAN passed a check against 45 measured lines in semiconductors, with none in an oxide. It found no mode for one. Its harmonic values of the rest were 2.0% off on average and 9% at worst, and its changes between defects in one host were 8% off, with the right sign in 269 of the 270 that were over 3%. HSE06 was about 2% off, and PBEsol and RPBE 3 to 4% too low. Over both H and heavier atoms, 45 isotope shifts were 4.6% off. Most of the measured lines were read in abstracts, reviews and tables, and no mode in a gap of the host's bands was among them.", "known_error": "In 95 defects in oxides, nitrides and other crystals with wide gaps, a cell of about twice this size changed local modes by 0.5% on average and 2.6% at most, but for one that relaxed otherwise. A 2×2×2 k-mesh changed those of about 120 defects by 0.2% on average and 3% at most. Harder PAW files at 950 eV changed 115 defects' modes by 0.5% on average and 7% at most. Moving every atom changed three defects' by at most 0.2%. A mode near a band's edge can count as local in one cell and not in another, and one can be missed if it's weakly localised, above all in a gap, or if it lies mostly on a displaced neighbour. Under 1,000 cm⁻¹ HSE06's values, which come from its forces, are now and then rough. ", "definitions": "A local mode here lies outside the perfect crystal's phonon bands (over 1% above their top, or in a gap and 2.5% clear of them), and has at least 30% of its kinetic energy on the light atoms and their neighbours. The defect's other atoms may have modes of their own, which are given apart, and only where they were calculated and lie over 2% above the bands. The point group is that of the atoms within about 3 Å of the defect, to 0.05 Å. Modes that it makes degenerate are given as one, at their mean, since the cell's shape and its k-points can split them, and can lower the point group too. Wavenumbers are harmonic unless they're called anharmonic, and are for each element's commonest isotope. Whether a mode shows in infrared absorption or Raman scattering isn't calculated. A light atom's force constants and own wavenumbers are with every other atom held, along its three principal axes, and aren't lines of a spectrum. Its quartiles are those of the wavenumbers among which its kinetic energy along that axis is shared once all atoms move. Inside the host's bands these are rough, since they rest mostly on the perfect crystal's force constants, and are no sharp lines. A small v is a vacancy.", "structure_in_r²SCAN": {"shape": "One Zn lies 0.31 Å from a 6-fold site of Al, with 5 O at 1.85 to 2.30 Å and 1 C at 2.00 Å. One C lies between the sites, with 2 O at 1.55 to 1.57 Å, 1 Zn at 2.00 Å and 2 Al at 2.01 to 2.15 Å. A 4-fold site of O is empty, 1.74 Å from the Zn and 1.11 Å from the C. Those two atoms are 2.00 Å apart. Of the host's other atoms, these have drawn apart: O–Al from 1.97 to 2.58 Å.", "point_group": "C1", "atoms_Å": {"C#1": "0.000 0.000 0.000", "O#2": "-0.208 1.200 -0.957", "O#3": "-0.225 -1.129 -1.070", "Zn#4": "1.499 -1.282 0.330", "Al#5": "-1.162 -0.006 1.642", "Al#6": "1.597 1.343 -0.503", "O#7": "2.243 -0.025 -1.452"}, "largest_force_left_eV/Å": 0.008}, "electrons_in_r²SCAN": {"net_spin_μB": 0, "least_gap_within_one_spin_at_the_k_point_eV": 4.13, "energies_of_other_net_spins_above_it_unrelaxed_eV": {"2 μB": 3.39}}, "top_of_the_host's_phonon_bands_in_r²SCAN": "877 cm⁻¹, from the force constants of a perfect cell of 190 sites. Those lack the long-range field of the longest longitudinal optical waves, which may lie higher, or in a gap. Without that field a gap among the optical bands can also close, and a mode in it then isn't listed.", "local_modes": [{"r²SCAN_wavenumber_cm⁻¹": 908, "degeneracy": 1, "lies": "4% above the host's phonon bands, but so near them that the longest longitudinal optical waves, which the cell lacks, may reach it", "shares_of_its_kinetic_energy": {"C#1": 0.52, "O#7": 0.12, "O#2": 0.08, "O#3": 0.07, "Al#5": 0.06}, "moves_for_a_longest_of_1": {"C#1": "0.28 0.18 -0.94", "O#2": "0.13 -0.09 0.31", "O#3": "0.05 -0.09 0.30", "Al#5": "-0.14 0.02 0.16", "Al#6": "-0.04 -0.04 -0.08", "O#7": "-0.26 0.14 0.30"}, "changes_of_bonds_with_those_moves": {"C#1–O#2": -0.96, "C#1–O#3": -0.62, "C#1–Al#5": 1.15, "C#1–Al#6": -0.58}, "direction_of_C#1's_move": "20° from the c axis", "isotopes_in_r²SCAN": [{"change": "¹³C in place of ¹²C at C#1", "wavenumber_cm⁻¹": 892, "shift_cm⁻¹": -15.5}], "by_method_cm⁻¹": {"r²SCAN": 908, "HSE06": 947, "PBEsol": 905, "RPBE": 903}, "methods'_range_as_%_of_their_mean": 4.8}], "light_atoms_in_r²SCAN": [{"atom": "C#1", "neighbours_Å": {"O#2": 1.549, "O#3": 1.571, "Zn#4": 1.999, "Al#5": 2.012, "Al#6": 2.147}, "principal_axes": [{"axis": "-0.44 -0.12 0.89", "force_constant_eV/Å²": 28.3, "own_wavenumber_cm⁻¹": 802, "quartiles_cm⁻¹": [750, 910, 910]}, {"axis": "0.81 -0.49 0.33", "force_constant_eV/Å²": 21.8, "own_wavenumber_cm⁻¹": 703, "quartiles_cm⁻¹": [640, 750, 780]}, {"axis": "-0.39 -0.87 -0.31", "force_constant_eV/Å²": 14.2, "own_wavenumber_cm⁻¹": 567, "quartiles_cm⁻¹": [400, 610, 670]}]}], "bonds_by_method_Å": {"mean from C#1 to O#2 and O#3": {"r²SCAN": 1.56, "HSE06": 1.53, "PBEsol": 1.537, "RPBE": 1.555}}, "host_crystal": {"primitive_cell_Å": ["-4.7596 0.0000 0.0000", "2.3798 -4.1219 0.0000", "-2.3798 1.3740 4.3321"], "supercell_matrices": {"80 sites": [[-2, -2, 0], [-2, 0, 0], [0, 0, -2]]}}, "run_times": ["r²SCAN relaxation, force constants and local modes, in VASP, in the small cell (80 atoms): 1,976 s on 16 vCPUs (Intel Xeon).", "HSE06 relaxation and displacements, in VASP, in the small cell (80 atoms): 1,813 s on 16 vCPUs (AMD EPYC).", "PBEsol relaxation and displacements, in VASP, in the small cell (80 atoms): 198 s on 16 vCPUs (Intel Xeon).", "RPBE relaxation and displacements, in VASP, in the small cell (80 atoms): 315 s on 16 vCPUs (AMD EPYC).", "r²SCAN single point at another spin, in VASP, in the small cell (80 atoms): 311 s on 16 vCPUs (AMD EPYC)."]}